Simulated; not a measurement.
{"series": "Pairs of Sc on a site of Hf with a defect on a site of O in monoclinic HfO2, at the charge +1", "what_changes": "the partner", "about": "These values are gathered from the members' own records, and the series may have further members that aren't given here. A pair of members is compared in the methods that have both. The methods disagree on it if two put it in opposite orders, each by more than any stated margin, and it's otherwise too close to tell if one is within that margin. Signs are counted likewise. A percentage is null where the mean size is within the margin. Agreement between methods doesn't show that they're right.", "quantities": [{"quantity": "the relaxation volume with the Fermi level tied to the conduction band's edge, in Å³", "methods_and_checks": ["Plane-wave PAW DFT, from supercells' stresses, with each method on its own lattice. Against measurements, and as a share of their mean size, HSE06 missed the volumes of 12 dopants in Si, Ge, GaAs and diamond by 20% on average, the pressure shifts of 16 levels in Si, Ge, GaAs and InP by 19%, and the traceless dipoles of 6 defects in Si and diamond by 26%, with every clear sign right. Most of those levels' shifts are largely the band's own. No other host was checked, and so no oxide or nitride."], "members": [{"member": "C on a site of O", "HSE06": 0.3, "DD-r²SCAN": 0.9, "r²SCAN": 1.1}, {"member": "F on a site of O", "HSE06": 0.7, "DD-r²SCAN": 1.2, "HSEsol": 1.4}, {"member": "N on a site of O", "HSE06": 1.6, "DD-r²SCAN": 3.2, "r²SCAN": 3.0}, {"member": "S on a site of O", "HSE06": 5.7, "DD-r²SCAN": 6.7, "r²SCAN": 6.7}, {"member": "a vacancy of O", "HSE06": -0.8, "DD-r²SCAN": 0.2, "r²SCAN": -0.1}], "agreement": {"margin": 0.7, "all methods": {"on_each_member's_sign": {"agree": 2, "disagree": 0, "too_close_to_tell": 3}, "on_each_pair's_order": {"agree": 8, "disagree": 0, "too_close_to_tell": 2}}, "DD-r²SCAN against HSE06": {"on_each_member's_sign": {"agree": 2, "disagree": 0, "too_close_to_tell": 3}, "on_each_pair's_order": {"agree": 8, "disagree": 0, "too_close_to_tell": 2}, "mean_difference": 0.94, "mean_absolute_difference_as_percent_of_the_mean_size": 51.6, "mean_absolute_difference_in_changes_between_members_as_percent_of_their_mean_size": 18.2}, "r²SCAN against HSE06": {"on_each_member's_sign": {"agree": 2, "disagree": 0, "too_close_to_tell": 2}, "on_each_pair's_order": {"agree": 6, "disagree": 0}, "mean_difference": 0.975, "mean_absolute_difference_as_percent_of_the_mean_size": 46.4, "mean_absolute_difference_in_changes_between_members_as_percent_of_their_mean_size": 11.1}}}]}